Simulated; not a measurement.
{"property": "segregation of a dopant, solute or vacancy to a planar fault", "host": "Ir", "host_structure": "fcc", "fault": "top of the slip by 1/6[1 1 -2] on (1 1 1)", "guest": "Y on a site of Ir", "series": ["Guests on sites of Ir at the top of the slip by 1/6[1 1 -2] on (1 1 1) in fcc Ir"], "definition": "A segregation energy is that of the cell with the guest at a site, less that with it at the reference, 10.0 Å from the fault's middle. A negative one means that the fault binds the guest. The crystal has slipped by 0.58 of the vector, where its energy is highest, so a negative one lowers the barrier to slip.", "method": "r²SCAN, with plane waves and PAW, in a fixed periodic cell of 120 sites, in which the faults lie 22 Å apart and the guest 9.4 Å from its images. The learned potential PET-MAD, which knows no charge, relaxed 15 starts, with the guest or its neighbours pushed off each site. r²SCAN relaxed every atom, from each ideal site, keeping each start's symmetry, with each atomic plane's centre held sideways. The plane waves faded out smoothly about a cutoff of 570 eV, with Gaussian smearing of 0.2 eV, and energies are taken to zero width. It was relaxed on 4×4×1 k-points, and its energy is on 7×7×2. The DFT code's search for lower electronic states ran on each final structure, on the coarser mesh, and included magnetic ones. PBEsol and RPBE repeated the main sites as single points on r²SCAN's structures, at 330 and 330 eV. The structures were scaled by 0.996 for PBEsol and 1.011 for RPBE, which brings the pure host to that functional's own volume. There is no spin–orbit coupling, and no vibration or temperature. Neighbours are listed out to 3.32 Å, or to 1.22 times the nearest one's distance if that is more.", "known_errors": "These segregation energies haven't been checked against measurements. Wider or longer cells, or denser k-meshes, moved the energies of ten substitutional solutes in nonmagnetic elemental metals by 0.005 eV (5%) on average, and at most by 0.02. Larger cells weren't tried in compounds. A search with three times the starts and no symmetry changed one of 13 cases drawn at random, none of them an interstitial, by over 0.01 eV. That was Ni in TiN, by 0.06, which can leave its site in several directions. A metal's expansion is an estimate, corrected by the finer mesh's stress and a guessed stiffness, and can differ by 0.05 Å from its relaxed structure's.", "segregation_energy_on_the_site_nearest_the_fault's_middle_eV": {"r2SCAN": -0.484, "PBEsol": -0.454, "RPBE": -0.437}, "agreement": "The methods agree on the sign. They span 0.047, or 10% of their mean size.", "sites": [{"height_ang": -1.16, "segregation_energy_eV": {"r2SCAN": -0.484, "PBEsol": -0.454, "RPBE": -0.437}, "r2SCAN": {"without_the_guest": {"neighbours_ang": "2 Ir at 2.695, 3 Ir at 2.707, 6 Ir at 2.719, 1 Ir at 3.220", "bader_charge_e": -0.02}, "neighbours_ang": "2 Ir at 2.738, 2 Ir at 2.779, 2 Ir at 2.788, 2 Ir at 2.793, 2 Ir at 2.846, 1 Ir at 2.868, 1 Ir at 3.088, 1 Ir at 3.244", "move_off_the_site_ang": 0.14, "bader_charge_e": 1.64, "segregation_on_the_coarser_mesh_eV": -0.474}}, {"height_ang": -3.37, "segregation_energy_eV": {"r2SCAN": -0.186, "PBEsol": -0.15, "RPBE": -0.153}, "r2SCAN": {"without_the_guest": {"neighbours_ang": "3 Ir at 2.707, 9 Ir at 2.718", "bader_charge_e": 0.02}, "neighbours_ang": "7 Ir at 2.768, 1 Ir at 2.771, 1 Ir at 2.785, 2 Ir at 2.819, 1 Ir at 2.827", "move_off_the_site_ang": 0.06, "bader_charge_e": 1.62, "segregation_on_the_coarser_mesh_eV": -0.18}}, {"height_ang": -5.58, "segregation_energy_eV": {"r2SCAN": 0.096}, "r2SCAN": {"without_the_guest": {"neighbours_ang": "12 Ir at 2.718", "bader_charge_e": 0.0}, "neighbours_ang": "6 Ir at 2.768, 3 Ir at 2.786, 2 Ir at 2.790, 1 Ir at 2.796", "move_off_the_site_ang": 0.01, "bader_charge_e": 1.61, "segregation_on_the_coarser_mesh_eV": 0.093}}, {"height_ang": -7.8, "segregation_energy_eV": {"r2SCAN": 0.023}, "r2SCAN": {"without_the_guest": {"neighbours_ang": "12 Ir at 2.719", "bader_charge_e": 0.0}, "neighbours_ang": "6 Ir at 2.770, 6 Ir at 2.790", "move_off_the_site_ang": 0.0, "bader_charge_e": 1.62, "segregation_on_the_coarser_mesh_eV": 0.027}}, {"height_ang": -10.02, "role": "the reference", "stands_at_eV": 0.0, "r2SCAN": {"without_the_guest": {"neighbours_ang": "12 Ir at 2.719", "bader_charge_e": 0.0}, "neighbours_ang": "6 Ir at 2.769, 6 Ir at 2.789", "move_off_the_site_ang": 0.0, "bader_charge_e": 1.62}}], "change_in_the_fault's_energy_for_each_percent_of_those_sites_mJ_per_m2": {"about": "It's an estimate for dilute guests spread at random, with no segregation. One part sums the energies on the 6 atomic planes of Ir nearest the fault, and is uncertain by about 3.5, from the reference alone. The other is from the fault's own stress, as each per cent changes the lattice by +0.188%, taken as alike along all axes.", "r2SCAN": -28.9, "its_parts": {"from_the_sites": -28.7, "from_the_lattice": -0.1}}, "relaxation_volume_at_the_reference_from_the_cell's_pressure_r2SCAN_ang3": 8.0, "clean_fault_r2SCAN": {"energy_mJ_per_m2": 730, "expansion_along_the_normal_ang": 0.07, "volume_for_each_site_ang3": 14.26}, "perfect_crystal_r2SCAN": {"space_group": "Fm-3m (225)", "unstrained_cell_to_which_the_indices_refer": {"a_ang": 3.845, "b_ang": 3.845, "c_ang": 3.845, "alpha": 90.0, "beta": 90.0, "gamma": 90.0}, "bulk_modulus_at_fixed_shape_and_sites_GPa": 377}, "structures_r2SCAN": {"about": "The atoms are those nearest the guest, in Å from it, with z along the fault's normal.", "cell_ang": [[8.157, -4.709, 0.0], [0.0, 9.419, 0.0], [-0.571, 1.24, 22.269]], "at_a_height_of_-1.16_ang": ["Y 0.000 0.000 0.000", "Ir -0.614 1.339 2.308", "Ir 0.852 -1.201 2.308", "Ir 1.377 -2.411 -0.126", "Ir -1.400 2.397 -0.127", "Ir 1.390 2.412 -0.162", "Ir 2.783 -0.002 -0.163", "Ir -1.388 -2.418 -0.161", "Ir -2.789 0.009 -0.163", "Ir -0.003 1.587 -2.363", "Ir 1.371 -0.795 -2.364", "Ir -1.383 -0.798 -2.383", "Ir -1.917 -1.106 2.153", "Ir 2.095 1.210 2.161", "Ir 0.001 -3.126 -2.337", "Ir -2.707 1.564 -2.338", "Ir 2.703 1.561 -2.347", "Ir -0.572 -3.459 2.183", "Ir -3.281 1.235 2.184", "Ir 3.499 -1.101 2.184", "Ir 0.796 3.582 2.184", "Ir -0.573 -0.331 4.398", "Ir 2.144 -3.488 2.199", "Ir -1.949 3.601 2.200", "Ir -0.001 4.700 -0.147", "Ir 4.070 -2.351 -0.146", "Ir -1.360 3.923 -2.357", "Ir 2.716 -3.140 -2.357", "Ir 4.078 -0.791 -2.365", "Ir -2.727 -3.142 -2.361"], "at_the_reference": ["Y 0.000 0.000 0.000", "Ir 1.384 2.397 -0.001", "Ir 2.768 0.000 -0.001", "Ir -1.385 -2.397 0.000", "Ir -2.769 0.000 -0.001", "Ir 1.385 -2.399 0.001", "Ir -1.386 2.398 -0.001", "Ir -0.001 -1.607 2.279", "Ir 1.391 0.803 2.280", "Ir 1.390 -0.802 -2.281", "Ir -1.391 0.801 2.280", "Ir -1.391 -0.804 -2.280", "Ir 0.000 1.605 -2.280", "Ir 2.707 -1.564 2.215", "Ir 2.708 1.563 -2.215", "Ir -2.708 -1.564 2.214", "Ir -0.001 -3.127 -2.215", "Ir -2.708 1.563 -2.216", "Ir -0.001 3.127 2.214", "Ir 4.078 2.355 0.000", "Ir 0.000 4.709 -0.001", "Ir 4.078 -2.354 -0.001", "Ir 2.721 3.141 2.229", "Ir 4.080 -0.787 -2.231", "Ir -4.081 0.787 2.228", "Ir -2.723 3.141 2.229", "Ir 1.359 -3.929 2.229", "Ir 2.722 -3.141 -2.231", "Ir -2.722 -3.141 -2.231", "Ir -1.360 3.928 -2.231"]}, "run_times": ["r²SCAN relaxation of the perfect crystal, in the DFT code (1 atoms): 14 s on 8 vCPUs (AMD EPYC).", "r²SCAN single points of the perfect crystal, in the DFT code (10 atoms): 239 s on 8 vCPUs (AMD EPYC).", "r²SCAN relaxations and single points along a slip, in the DFT code, 2 runs (10 atoms): 245 to 1,993 s each on 16 vCPUs (AMD EPYC).", "a search of a guest's sites and forms on the learned potential PET-MAD (120 atoms): 41 s on 16 vCPUs (Intel Xeon).", "r²SCAN runs of the wide cell without a guest, in the DFT code, 2 runs (120 atoms): 260 to 1,418 s each on 16 vCPUs (AMD EPYC).", "r²SCAN relaxation and single point of a guest at one site, in the DFT code, 5 runs (120 atoms): 1,119 to 3,697 s each on 32 vCPUs (AMD EPYC, Intel Xeon).", "PBEsol search for the perfect crystal's volume, in the DFT code (1 atoms): 5 s on 8 vCPUs (AMD EPYC).", "PBEsol single points on r²SCAN's structures, in the DFT code, 3 runs (120 atoms): 911 to 1,095 s each on 16 vCPUs (AMD EPYC, Intel Xeon).", "RPBE search for the perfect crystal's volume, in the DFT code (1 atoms): 4 s on 8 vCPUs (AMD EPYC).", "RPBE single points on r²SCAN's structures, in the DFT code, 3 runs (120 atoms): 835 to 1,453 s each on 16 vCPUs (AMD EPYC, Intel Xeon)."]}